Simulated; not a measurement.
{"formula": "TlH3As4O12", "space_group": "P1", "property": "elastic stiffness", "method": {"name": "r²SCAN, from the stresses under strains of about 1% with the atoms relaxed, at 0 K", "program": "dft", "known_error": "In our tests of r²SCAN on semiconductors and insulators without moments, the bulk modulus was typically 6% from the measured one (167 crystals), and the shear modulus 4%, mostly too high (57)."}, "notes": ["The constants are the independent ones, in Voigt's notation, with x along a and y in the plane of a and b.", "The first three moduli are a polycrystal's, as Hill's means of Reuss's and Voigt's bounds, and they give the sound speeds and the Debye temperature. The hydrostatic bulk modulus is a single crystal's, in the limit of zero pressure. The minimum conductivity is Cahill's estimate of what vibrations alone would carry in the same solid fully disordered, at high temperature, and isn't the crystal's.", "An elastically stable crystal can still have unstable vibrations.", "The values leave out spin–orbit coupling.", "The remaining notes are on the crystal's structure and ground state.", "The gap in r²SCAN is typically 20 to 30% too narrow, by our tests."], "caution": "Some of these results are doubtful; see the notes after them.", "structure": {"cell": {"a": 5.187, "b": 7.06, "c": 7.795, "alpha": 116.46, "beta": 95.24, "gamma": 95.21}, "sites": [["Tl", "1a", -0.0133, -0.0021, 0.0003], ["H", "1a", 0.4672, 0.0339, 0.709], ["H", "1a", 0.4782, 0.9299, 0.2976], ["H", "1a", 0.9495, 0.51, 0.0254], ["As", "1a", 0.1266, 0.3455, 0.6955], ["As", "1a", 0.3738, 0.671, 0.5723], ["As", "1a", 0.571, 0.2921, 0.4411], ["As", "1a", 0.8154, 0.6194, 0.3232], ["O", "1a", 0.0748, 0.3364, 0.897], ["O", "1a", 0.0839, 0.761, 0.492], ["O", "1a", 0.198, 0.6074, 0.7412], ["O", "1a", 0.286, 0.3983, 0.3819], ["O", "1a", 0.3913, 0.2203, 0.6124], ["O", "1a", 0.4723, 0.9314, 0.7618], ["O", "1a", 0.4711, 0.0346, 0.2478], ["O", "1a", 0.5551, 0.7481, 0.3995], ["O", "1a", 0.6637, 0.5684, 0.6268], ["O", "1a", 0.7485, 0.3567, 0.2673], ["O", "1a", 0.858, 0.6353, 0.1177], ["O", "1a", 0.8643, 0.2052, 0.5158]], "relaxed_in": "r²SCAN", "starting_structure": "a guess, made by putting other elements into another crystal's structure, and relaxing or resizing it with learned potentials"}, "values": {"bulk_modulus_GPa": 30.8, "shear_modulus_GPa": 16.8, "young_modulus_GPa": 42.7, "poisson_ratio": 0.27, "elastically_stable": true, "elastic_constants_GPa": {"C11": 110, "C12": 12.2, "C13": 24.5, "C22": 79.5, "C23": 11.5, "C33": 43.0, "C44": 11.6, "C55": 12.1, "C66": 18.5, "C14": 0.9, "C15": -2.4, "C16": 1.2, "C24": -7.9, "C25": 0.4, "C26": -3.6, "C34": -3.7, "C35": -10.6, "C36": 5.9, "C45": -1.6, "C46": -3.6, "C56": -0.8}, "density_g_per_cm3": 4.61, "hydrostatic_bulk_modulus_GPa": 25.1, "bulk_modulus_bounds_GPa": [25.1, 36.5], "shear_modulus_bounds_GPa": [12.9, 20.7], "universal_anisotropy_index": 3.5, "bulk_over_shear_modulus": 1.83, "young_moduli_along_x_y_z_GPa": [92.3, 68.5, 25.4], "linear_compressibilities_along_x_y_z_per_TPa": [2.27, 9.78, 27.9], "longitudinal_sound_speed_km_per_s": 3.4, "transverse_sound_speed_km_per_s": 1.91, "mean_sound_speed_km_per_s": 2.13, "debye_temperature_K": 272, "minimum_lattice_thermal_conductivity_W_per_m_K": 0.74}, "ground_state": {"method": "r²SCAN", "program": "dft", "energy_above_hull_meV_per_atom": 0, "magnetic_order": "none"}, "notes_on_the_results": {"notes": ["The crystal is so anisotropic that its polycrystal's moduli are only a rough guide."]}, "run_times": {"this_property": ["r²SCAN relaxation in a fixed cell for the elastic constants, 13 runs (20 atoms, 80 k-points): from 7 s (1 step) to 69 s (7 steps) on 16 vCPUs, summing to 9.6 min."]}}